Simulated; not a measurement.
{"formula": "BaNi3Sn2", "space_group": "P6_3/mmc", "property": "orbital make-up of the electronic states", "method": {"name": "r²SCAN, with Löwdin's projections of the states", "program": "our DFT code", "known_error": "In our tests on 61 crystals, our DFT code and VASP agreed within 0.05 eV on a centre and 1 point on a share nine times in ten, but another choice of orbitals often changes a share by 10 to 60% of itself, and typically moves a centre by 0.1 eV, or by 0.3 for an early metal's d and 0.7 for a metal's p."}, "notes": ["Our DFT code projects the states on free atoms' orbitals, made orthogonal by Löwdin's method, and our own script averages over energy, so counts and shares are approximate.", "A shell's centre is the mean energy of the middle 80% of its filled states, over all its element's atoms, and its marks are the means around their 10% and 90% points. Its count includes its share of the bonds, so a formally empty shell has one too.", "Energies are from the Fermi level, and states are counted down to −12 eV, or −17 for Ba 5p, Sn 5s and Sn 5p. A shell may have gaps between its marks, so its centre is a mean and needn't be a level. Weight in a distant band can pull a mark far out, and the centre too.", "Densities of states are of both spins, and are converged to about 5%, except beside narrow peaks and in dips. Those at the Fermi level are averaged over about 0.1 eV, so beside a steep edge they take in its tail.", "The rest of the states lies in shells that aren't named, such as most elements' outer s, or in no orbital, as between the atoms. Most metals' empty p shells aren't projected on, so their neighbours' counts and shares take in part of that weight.", "The empty d shell of Ba is projected on for the shares, and not for the counts.", "The d shell of Ba is wide enough to take in part of the neighbours' states, so its weight at the Fermi level can be too high.", "These states are calculated without spin–orbit coupling, which would split Ba 5p and Sn 5p."], "structure": {"cell": {"a": 4.223, "c": 16.15}, "sites": [["Ba", "2b", 0, 0, 0.25], ["Ni", "2a", 0, 0, 0], ["Ni", "4f", "1/3", "2/3", 0.0577], ["Sn", "4f", "1/3", "2/3", 0.5965]], "relaxed_in": "r²SCAN", "starting_structure": "a guess, made by putting other elements into a known structure and scaling its cell"}, "values": {"filled_shells": {"Ba 5p": {"electrons_per_atom": 5.9, "centre_eV": -13.97, "lower_mark_eV": -14.3, "upper_mark_eV": -13.6}, "Ni 3d": {"electrons_per_atom": 8.9, "centre_eV": -1.64, "lower_mark_eV": -3.1, "upper_mark_eV": -0.7}, "Sn 5s": {"electrons_per_atom": 1.6, "centre_eV": -7.65, "lower_mark_eV": -9.4, "upper_mark_eV": -3.6}, "Sn 5p": {"electrons_per_atom": 3.3, "centre_eV": -2.83, "lower_mark_eV": -5.5, "upper_mark_eV": -0.8}}, "states_at_the_fermi_level_per_eV_per_atom": 0.62, "mean_states_per_eV_per_atom_in_ranges_from_the_fermi_level": {"−1.5 to 0 eV": 1.68, "−0.3 to 0 eV": 0.63, "0 to 0.3 eV": 0.62, "0 to 1.5 eV": 0.49}, "shares_at_the_fermi_level_percent": {"Ni 3d": 52, "Ba 5d": 19, "Sn 5p": 18, "Sn 5s": 2, "the rest": 8}, "states_at_the_fermi_level_per_eV_per_atom_of_its_element": {"Ba 5d": 0.71, "Ni 3d": 0.64, "Sn 5s": 0.04, "Sn 5p": 0.34}}, "ground_state": {"method": "r²SCAN", "program": "our DFT code", "energy_above_hull_meV_per_atom": 77, "magnetic_order": "none"}, "notes_on_the_results": {"notes": ["Within 1.5 eV of the Fermi level the density of states, per eV and atom and averaged over about 0.1 eV, is highest (3.32) at −0.80 eV. It stays above half of that from −1.03 to −0.68 eV. Within 1.5 eV of the Fermi level it is lowest (0.32) at the upper end of that range."]}, "run_times": {"this_property": ["Our DFT code, r²SCAN single point with density of states, 2 runs (12 atoms, 300 k-points, 1,296-point k-mesh for the density of states): 23 to 30 s each on 16 vCPUs.", "Of these, the runs added for the analysis of the shells (methods run: r²SCAN) used 6.1 vCPU-minutes.", "Of these, the runs added for the analysis of the Fermi level (methods run: r²SCAN) used 8.0 vCPU-minutes.", "A calculation may also rest on runs that weren't added for it."]}}